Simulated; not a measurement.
{"material": "Fm-3m Al(110) on P2₁/c SrBiO₃(010)", "family": "metals on semiconductors and insulators", "design": {"substrate": "SrBiO3", "film": "Al", "fit": 1}, "method": "One abrupt interface between two stoichiometric slabs in vacuum, at 0 K, with the film strained to the substrate. Indices are on the axes of each space group's standard setting. Each crystal was relaxed beforehand in r²SCAN+rVV10 in VASP. The learned potential PET-MAD ranked its faces and endings, and with D3 chose the arrangement, and but for magnetic metals and some other magnets set the film's thinning and inner displacements and each slab's far face, which DFT holds as they are. r²SCAN+rVV10 in our DFT code (PAW, 480 eV, dipole correction) relaxed up to 6 Å on each side of the interface, and the same atoms of each slab alone, for up to three pairs of endings. The values are those of the pair with the highest work of separation less the cost of its two cuts, which is the potential's less what the bare slabs gain in DFT. Band edges are those of the unstrained bulk crystals in HSE06, plus any spin–orbit shift from r²SCAN in VASP, lined up by the atoms' potentials in each slab's middle, and followed to the interface along any field there.", "check_against_measurements": {"summary": "The barriers were compared with published measurements on 249 pairs, whatever face was measured and with a pair's two barriers related by its measured gap, and were 0.45 eV off for electrons and 0.53 for holes (root mean square), with the largest misses on wide gaps. Their differences between two substrates under one metal beat predicting none, though for electrons only narrowly without the gaps of over 5 eV, but those between two metals on one substrate didn't: they were 0.44 eV off against 0.38, though 70% of those measured at 0.2 eV or more had the right sign. The works were compared with those of 62 pairs, mostly from liquid drops on ceramics or glass and then raised by 28% (the median by which the solid metals' calculated surface energies exceed their liquids' measured surface tensions), and were 0.76 J/m² too high on average, most of all on nitrides, SiC and diamond, and their differences were worse than predicting none (1.04 against 0.54 J/m²). The dipole is unchecked. Where two metals' barriers were calculated to differ by 0.65 eV or more, the measured difference was typically a third of that, so a ranking of metals is the calculation's, and may not hold in real contacts. The 25 electron barriers that were calculated at 0.6 eV or less, with 1.5 eV or more for holes, were 0.5 eV too low on average. About a fifth of the library was added after this comparison: most of its magnets, ordered alloys and semimetals, every crystal of over 24 atoms, and those with Pr, Nd or a noble gas. Eleven electron barriers with those metals, seven of them Cr's, were then 0.77 eV off, or 0.43 without Cr on BN, which was 2.2 eV too low. Three more were stopped unfinished.", "properties": {"electron barrier": {"bar": "missed, with an error in a change of substrate of 0.63 eV, against a bar of 0.40 and 1.31 for predicting no change", "least_change_taken_as_resolved": "0.65 eV"}, "hole barrier": {"bar": "missed, with an error in a change of substrate of 0.80 eV, against a bar of 0.40 and 1.71 for predicting no change", "least_change_taken_as_resolved": "0.8 eV"}}, "failed": {"a barrier's change between two metals on one substrate": "an error of 0.44 eV, against a bar of 0.40 and 0.38 for predicting no change", "work of separation": "an error in a change of 1.04 J/m², against a bar of 0.45 and 0.54 for predicting no change"}}, "known_limit": "Against measurements of liquid metals on crystals with a gap, this method's works of separation did worse than predicting no change. They are those of ideal, clean faces, and can be many times the measured ones, above all on diamond, SiC and nitrides.", "warnings": ["Spin–orbit coupling may close or invert SrBiO₃'s gap, which these edges don't allow for, so they may be out by a few tenths of an eV.", "Nothing tests how far the two crystals would react in time, or whether this interface could be grown. Other faces, endings or oxygen contents can give very different values."], "caution": "Some of these results are doubtful; see the notes after them.", "substrate": {"formula": "SrBiO3", "space_group": "P2_1/c", "lattice_lengths_A": [5.937, 6.121, 10.35], "face": "(010)", "cells_in_the_ending": 1, "outer_planes_before_relaxing": "O, O at 0.6 Å, SrO at 1.6 Å, Bi₂O at 2.0 Å (the cut goes through a plane of O₂, and leaves it partly filled, with O)", "on_the_relaxed_bare_face": "each element's outermost atom lies at a depth of 0.0 Å for O, 0.8 Å for Sr and 1.3 Å for Bi", "hse06_gap_eV": 1.09, "r2scan_rvv10_gap_without_spin_orbit_coupling_eV": 0.68, "spin_orbit_coupling_included": true, "bare_ionisation_energy_eV": 5.34, "bare_electron_affinity_eV": 4.25}, "film": {"formula": "Al", "space_group": "Fm-3m", "lattice_lengths_A": [3.978, 3.978, 3.978], "face": "(110)", "cells_in_the_ending": 1, "outer_planes_before_relaxing": "Al, Al at 1.4 Å, Al at 2.8 Å", "note": "The lattice lengths are the unstrained crystal's, and the bare levels the strained film's.", "bare_work_function_eV": 4.2}, "fit": "9 cells of Al(110) on 2 of SrBiO₃(010), with [1-1-4] along [101], in 100.7 Å² and 241 atoms; the film is strained by +0.5% and −0.5% in the plane and +0.2% along its normal", "values": {"electron_barrier_eV": -0.21, "hole_barrier_eV": 1.3, "work_of_separation_J_per_m2": 3.23, "shortest_distance_across_A": 1.74, "interface_dipole_eV": 0.16}, "standard_errors": {"work_of_separation_J_per_m2": 0.03, "electron_barrier_eV": 0.22, "hole_barrier_eV": 0.22, "interface_dipole_eV": 0.21}, "definitions": {"electron_barrier_eV": "The substrate's conduction edge less the Fermi level.", "hole_barrier_eV": "The Fermi level less the substrate's valence edge.", "work_of_separation_J_per_m2": "The energy to part the interface into two relaxed slabs, with the film still strained.", "shortest_distance_across_A": "The shortest distance between an atom of the substrate and one of the film.", "interface_dipole_eV": "How far joining raises the film's levels against the substrate's, from where a common vacuum level puts them.", "standard_errors": "Rough allowances for tied endings, a field in a slab, charge in r²SCAN's bands or a semimetal's gap on the k-mesh. They aren't statistical, and leave out the method's own error."}, "search": ["the learned potential PET-MAD, with D3's dispersion, relaxed 32 placings of 2 pairs of endings, and has a work of separation of 3.38 J/m² for this one", "SrBiO₃ ends, before relaxing and in one cell of its face, in O, O at 0.6 Å, SrO at 1.6 Å, Bi₂O at 2.0 Å (the cut goes through a plane of O₂, and leaves it partly filled, with O)"], "other_endings": ["in the same DFT with SrBiO₃ ending in O₂, SrO at 1.0 Å, Bi₂O at 1.4 Å, Sr at 1.6 Å, which ranks 0.04 J/m² behind: electron barrier −0.06 eV, hole barrier 1.15 eV, dipole +0.09 eV and work of separation 3.17 J/m², with a bare ionisation energy of 5.26 eV for SrBiO₃ and Al–O nearest across (its joined cell's furthest atom, of O, moved 2.16 Å; less sure, for charge in r²SCAN's own bands, a negative barrier, a rearranged joined cell and the start of a reaction or of mixing)", "another pair of endings ties with the first, in this ranking or in the potential's alone, so its values could have come first"], "bonding": "shortest distance across 1.74 Å (Al–O, the film's atom first); contacts within 1.17 times their covalent radii and 0.7 Å of both atoms' shortest: Al–O 11.9 per nm² at 1.74–2.04 Å, Al–Sr 1.0 per nm² at 3.53 Å", "structure": {"cell_A": [[-0.0, 8.479, 0.0], [-11.873, 0.0, 0.0], [0.0, 0.0, 50.4]], "symbols": "O O Sr O Bi Bi O Sr O O O O Sr O Bi Bi O Sr O O O O Sr O Bi Bi O Sr O O O O Sr O Bi Bi O Sr O O O O Sr O Bi Bi O Sr O O O O Sr O Bi Bi O Sr O O O O Sr O Bi Bi O Sr O O O O Sr O Bi Bi O Sr O O O O Sr O Bi Bi O Sr O O O O Sr O Bi Bi O Sr O O O O Sr O Bi Bi O Sr O O O O Sr O Bi Bi O Sr O O O O Sr O Bi Bi O Sr O O O O Sr O Bi Bi O Sr O O O O Sr O Bi Bi O Sr O O O O Sr O Bi Bi O Sr O O Al Al Al Al Al Al Al Al Al Al Al Al Al Al Al Al Al Al Al Al Al Al Al Al Al Al Al Al Al Al Al Al Al Al Al Al Al Al Al Al Al Al Al Al Al Al Al Al Al Al Al Al Al Al Al Al Al Al Al Al Al Al Al Al Al Al Al Al Al Al Al Al Al Al Al Al Al Al Al Al Al", "substrate_atoms": 160, "positions_from_the_learned_potential_A": [[-1.34, 4.27, 6.71], [-4.04, 3.98, 6.99], [-2.8, 6.04, 7.49], [-0.22, 2.25, 8.51], [-5.78, 0.11, 7.94], [-11.68, 4.25, 7.99], [-5.35, 6.33, 8.18], [-2.6, 2.41, 8.04], [-1.87, 8.33, 8.24], [-1.82, 4.81, 9.35], [-5.1, 0.13, 9.95], [-4.84, 4.11, 9.97], [-0.05, 6.33, 10.7], [-2.57, 2.26, 10.65], [-2.99, 4.3, 11.0], [-3.09, 0.01, 10.97], [-3.57, 6.31, 11.33], [-5.96, 2.18, 11.15], [-1.25, 4.68, 12.14], [-1.11, 7.99, 12.27], [-4.08, 3.75, 12.73], [-4.22, 0.44, 12.86], [-2.89, 6.37, 13.72], [-0.62, 2.02, 13.78], [-5.94, 0.0, 14.03], [-0.0, 4.24, 14.03], [-5.32, 6.46, 14.29], [-3.05, 2.11, 14.34], [-1.72, 8.04, 15.2], [-1.86, 4.73, 15.34], [-4.83, 0.49, 15.79], [-4.69, 3.8, 15.92], [-0.08, 6.35, 16.78], [-2.35, 2.22, 16.84], [-2.97, 4.24, 17.09], [-2.97, 0.0, 17.09], [-3.58, 6.26, 17.35], [-5.86, 2.13, 17.4], [-1.25, 4.68, 18.26], [-1.11, 7.99, 18.4], [-4.08, 3.75, 18.85], [-4.22, 0.44, 18.98], [-2.89, 6.37, 19.84], [-0.62, 2.02, 19.9], [-5.94, 0.0, 20.15], [-0.0, 4.24, 20.15], [-5.32, 6.46, 20.41], [-3.05, 2.11, 20.46], [-1.72, 8.04, 21.32], [-1.86, 4.73, 21.46], [-4.83, 0.49, 21.91], [-4.69, 3.8, 22.04], [-0.08, 6.35, 22.9], [-2.35, 2.22, 22.96], [-2.97, 4.24, 23.21], [-2.97, 0.0, 23.21], [-3.58, 6.26, 23.47], [-5.86, 2.13, 23.52], [-1.25, 4.68, 24.38], [-1.11, 7.99, 24.52], [-4.08, 3.75, 24.97], [-4.22, 0.44, 25.1], [-3.01, 6.28, 25.96], [-0.47, 2.22, 26.43], [-5.94, 0.01, 26.26], [-11.79, 4.35, 26.16], [-5.34, 6.35, 26.66], [-2.88, 2.05, 26.32], [-2.22, 7.96, 27.55], [-2.12, 4.8, 28.0], [-4.94, 0.01, 28.98], [-5.16, 3.93, 28.8], [-0.15, 6.32, 28.93], [-2.79, 2.04, 28.83], [-3.25, 4.02, 29.56], [-2.95, 8.44, 29.39], [-4.52, 6.42, 31.02], [-6.21, 1.87, 29.69], [-1.33, 1.67, 31.4], [-4.28, 1.0, 31.88], [-7.27, 4.27, 6.71], [-9.98, 3.98, 6.99], [-8.74, 6.04, 7.49], [-6.16, 2.25, 8.51], [-11.71, 0.11, 7.94], [-5.74, 4.25, 7.99], [-11.29, 6.33, 8.18], [-8.54, 2.41, 8.04], [-7.81, 8.33, 8.24], [-7.76, 4.81, 9.35], [-11.04, 0.13, 9.95], [-10.78, 4.11, 9.97], [-5.98, 6.33, 10.7], [-8.51, 2.26, 10.65], [-8.92, 4.3, 11.0], [-9.03, 0.01, 10.97], [-9.51, 6.31, 11.33], [-0.03, 2.18, 11.15], [-7.19, 4.68, 12.14], [-7.04, 7.99, 12.27], [-10.01, 3.75, 12.73], [-10.15, 0.44, 12.86], [-8.83, 6.37, 13.72], [-6.55, 2.02, 13.78], [0.0, 0.0, 14.03], [-5.94, 4.24, 14.03], [-11.26, 6.46, 14.29], [-8.98, 2.11, 14.34], [-7.66, 8.04, 15.2], [-7.8, 4.73, 15.34], [-10.77, 0.49, 15.79], [-10.62, 3.8, 15.92], [-6.01, 6.35, 16.78], [-8.29, 2.22, 16.84], [-8.9, 4.24, 17.09], [-8.9, 0.0, 17.09], [-9.52, 6.26, 17.35], [-11.8, 2.13, 17.4], [-7.19, 4.68, 18.26], [-7.04, 7.99, 18.4], [-10.01, 3.75, 18.85], [-10.15, 0.44, 18.98], [-8.83, 6.37, 19.84], [-6.55, 2.02, 19.9], [0.0, 0.0, 20.15], [-5.94, 4.24, 20.15], [-11.26, 6.46, 20.41], [-8.98, 2.11, 20.46], [-7.66, 8.04, 21.32], [-7.8, 4.73, 21.46], [-10.77, 0.49, 21.91], [-10.62, 3.8, 22.04], [-6.01, 6.35, 22.9], [-8.29, 2.22, 22.96], [-8.9, 4.24, 23.21], [-8.9, 0.0, 23.21], [-9.52, 6.26, 23.47], [-11.8, 2.13, 23.52], [-7.19, 4.68, 24.38], [-7.04, 7.99, 24.52], [-10.01, 3.75, 24.97], [-10.15, 0.44, 25.1], [-8.75, 6.46, 25.99], [-6.68, 2.12, 25.94], [-11.86, 8.42, 26.28], [-6.02, 4.2, 26.24], [-11.04, 6.4, 26.68], [-8.97, 2.12, 26.5], [-8.15, 7.76, 28.17], [-7.96, 4.67, 27.55], [-11.11, 0.19, 28.79], [-10.82, 4.11, 28.45], [-6.19, 6.36, 28.98], [-8.54, 2.17, 28.99], [-8.97, 4.24, 29.35], [-9.28, 0.05, 29.74], [-10.22, 6.46, 30.55], [-0.26, 2.26, 29.11], [-6.79, 8.12, 31.26], [-10.52, 2.63, 31.36], [-2.73, 1.12, 43.69], [-2.07, 3.47, 42.38], [-4.05, 4.89, 40.91], [-2.07, 3.47, 39.54], [-2.73, 1.12, 38.1], [-2.06, 3.46, 36.67], [-2.72, 1.14, 35.27], [-2.23, 3.5, 33.85], [-2.54, 1.02, 32.52], [-0.09, 2.06, 43.69], [-11.31, 4.41, 42.38], [-1.41, 5.83, 40.91], [-11.3, 4.42, 39.54], [-0.09, 2.06, 38.1], [-11.3, 4.4, 36.7], [-0.1, 2.05, 35.23], [-11.32, 4.46, 33.93], [-11.84, 2.13, 32.44], [-1.41, 5.83, 43.69], [-0.75, 8.18, 42.38], [-2.73, 1.12, 40.91], [-0.75, 8.18, 39.54], [-1.41, 5.83, 38.1], [-0.76, 8.19, 36.67], [-1.39, 5.82, 35.33], [-0.6, 8.09, 33.84], [-1.39, 5.78, 32.58], [-9.33, 3.0, 43.69], [-8.67, 5.36, 42.38], [-10.65, 6.77, 40.91], [-8.67, 5.36, 39.54], [-9.32, 3.0, 38.1], [-8.65, 5.33, 36.67], [-9.36, 2.97, 35.29], [-8.67, 5.41, 33.84], [-9.22, 3.04, 32.53], [-10.65, 6.77, 43.69], [-9.99, 0.65, 42.38], [-0.09, 2.06, 40.91], [-9.99, 0.65, 39.54], [-10.64, 6.77, 38.1], [-10.0, 0.67, 36.69], [-10.59, 6.77, 35.35], [-9.92, 0.51, 33.81], [-10.58, 6.57, 32.25], [-6.69, 3.94, 43.69], [-6.03, 6.3, 42.38], [-8.01, 7.71, 40.91], [-6.03, 6.3, 39.54], [-6.69, 3.95, 38.1], [-6.02, 6.31, 36.74], [-6.68, 3.94, 35.3], [-6.01, 6.32, 34.04], [-6.68, 3.98, 32.59], [-8.01, 7.71, 43.69], [-7.35, 1.59, 42.38], [-9.33, 3.0, 40.91], [-7.35, 1.59, 39.54], [-8.0, 7.71, 38.1], [-7.34, 1.6, 36.71], [-7.97, 7.74, 35.38], [-7.34, 1.63, 33.95], [-7.88, 7.73, 32.63], [-4.05, 4.88, 43.69], [-3.39, 7.24, 42.38], [-5.37, 0.18, 40.91], [-3.39, 7.24, 39.54], [-4.05, 4.89, 38.1], [-3.39, 7.24, 36.73], [-4.07, 4.85, 35.31], [-3.3, 7.23, 34.03], [-4.15, 5.24, 32.36], [-5.37, 0.17, 43.69], [-4.71, 2.53, 42.38], [-6.69, 3.94, 40.91], [-4.71, 2.53, 39.54], [-5.37, 0.18, 38.1], [-4.7, 2.54, 36.68], [-5.33, 0.25, 35.27], [-4.74, 2.31, 33.37], [-5.14, 7.86, 31.84]], "relaxed_positions_A": [[-1.34, 4.27, 6.71], [-4.04, 3.98, 6.99], [-2.8, 6.04, 7.49], [-0.22, 2.25, 8.51], [-5.78, 0.11, 7.94], [-11.68, 4.25, 7.99], [-5.35, 6.33, 8.18], [-2.6, 2.41, 8.04], [-1.87, 8.33, 8.24], [-1.82, 4.81, 9.35], [-5.1, 0.13, 9.95], [-4.84, 4.11, 9.97], [-0.05, 6.33, 10.7], [-2.57, 2.26, 10.65], [-2.99, 4.3, 11.0], [-3.09, 0.01, 10.97], [-3.57, 6.31, 11.33], [-5.96, 2.18, 11.15], [-1.25, 4.68, 12.14], [-1.11, 7.99, 12.27], [-4.08, 3.75, 12.73], [-4.22, 0.44, 12.86], [-2.89, 6.37, 13.72], [-0.62, 2.02, 13.78], [-5.94, 0.0, 14.03], [0.0, 4.24, 14.03], [-5.32, 6.46, 14.29], [-3.05, 2.11, 14.34], [-1.72, 8.04, 15.2], [-1.86, 4.73, 15.34], [-4.83, 0.49, 15.79], [-4.69, 3.8, 15.92], [-0.08, 6.35, 16.78], [-2.35, 2.22, 16.84], [-2.97, 4.24, 17.09], [-2.97, 0.0, 17.09], [-3.58, 6.26, 17.35], [-5.86, 2.13, 17.4], [-1.25, 4.68, 18.26], [-1.11, 7.99, 18.4], [-4.08, 3.75, 18.85], [-4.22, 0.44, 18.98], [-2.89, 6.37, 19.84], [-0.62, 2.02, 19.9], [-5.94, 0.0, 20.15], [0.0, 4.24, 20.15], [-5.32, 6.46, 20.41], [-3.05, 2.11, 20.46], [-1.72, 8.04, 21.32], [-1.86, 4.73, 21.46], [-4.83, 0.49, 21.91], [-4.69, 3.8, 22.04], [-0.08, 6.35, 22.9], [-2.35, 2.22, 22.96], [-2.97, 4.24, 23.21], [-2.97, 0.0, 23.21], [-3.58, 6.26, 23.47], [-5.86, 2.13, 23.52], [-1.25, 4.68, 24.38], [-1.11, 7.99, 24.52], [-4.08, 3.75, 24.97], [-4.22, 0.44, 25.1], [-3.02, 6.28, 25.97], [-0.44, 2.22, 26.37], [-5.94, 0.02, 26.28], [-11.78, 4.36, 26.17], [-5.37, 6.34, 26.66], [-2.85, 2.06, 26.31], [-2.21, 7.97, 27.54], [-2.08, 4.76, 27.92], [-4.94, 0.03, 28.9], [-5.18, 3.94, 28.76], [-0.13, 6.32, 28.93], [-2.79, 2.05, 28.8], [-3.24, 4.03, 29.51], [-2.97, 8.45, 29.38], [-4.48, 6.42, 31.0], [-6.17, 1.87, 29.77], [-1.33, 1.62, 31.37], [-4.27, 1.01, 31.86], [-7.27, 4.27, 6.71], [-9.98, 3.98, 6.99], [-8.74, 6.04, 7.49], [-6.16, 2.25, 8.51], [-11.71, 0.11, 7.94], [-5.74, 4.25, 7.99], [-11.29, 6.33, 8.18], [-8.54, 2.41, 8.04], [-7.81, 8.33, 8.24], [-7.76, 4.81, 9.35], [-11.04, 0.13, 9.95], [-10.78, 4.11, 9.97], [-5.98, 6.33, 10.7], [-8.51, 2.26, 10.65], [-8.92, 4.3, 11.0], [-9.03, 0.01, 10.97], [-9.51, 6.31, 11.33], [-0.03, 2.18, 11.15], [-7.19, 4.68, 12.14], [-7.04, 7.99, 12.27], [-10.01, 3.75, 12.73], [-10.15, 0.44, 12.86], [-8.83, 6.37, 13.72], [-6.55, 2.02, 13.78], [0.0, 0.0, 14.03], [-5.94, 4.24, 14.03], [-11.26, 6.46, 14.29], [-8.98, 2.11, 14.34], [-7.66, 8.04, 15.2], [-7.8, 4.73, 15.34], [-10.77, 0.49, 15.79], [-10.62, 3.8, 15.92], [-6.01, 6.35, 16.78], [-8.29, 2.22, 16.84], [-8.9, 4.24, 17.09], [-8.9, 0.0, 17.09], [-9.52, 6.26, 17.35], [-11.8, 2.13, 17.4], [-7.19, 4.68, 18.26], [-7.04, 7.99, 18.4], [-10.01, 3.75, 18.85], [-10.15, 0.44, 18.98], [-8.83, 6.37, 19.84], [-6.55, 2.02, 19.9], [0.0, 0.0, 20.15], [-5.94, 4.24, 20.15], [-11.26, 6.46, 20.41], [-8.98, 2.11, 20.46], [-7.66, 8.04, 21.32], [-7.8, 4.73, 21.46], [-10.77, 0.49, 21.91], [-10.62, 3.8, 22.04], [-6.01, 6.35, 22.9], [-8.29, 2.22, 22.96], [-8.9, 4.24, 23.21], [-8.9, 0.0, 23.21], [-9.52, 6.26, 23.47], [-11.8, 2.13, 23.52], [-7.19, 4.68, 24.38], [-7.04, 7.99, 24.52], [-10.01, 3.75, 24.97], [-10.15, 0.44, 25.1], [-8.73, 6.45, 25.99], [-6.71, 2.11, 25.9], [-11.85, 8.41, 26.3], [-6.02, 4.18, 26.29], [-11.01, 6.39, 26.69], [-8.99, 2.12, 26.51], [-8.16, 7.73, 28.15], [-7.93, 4.64, 27.5], [-11.08, 0.22, 28.76], [-10.79, 4.09, 28.4], [-6.19, 6.39, 29.02], [-8.49, 2.18, 28.98], [-8.94, 4.23, 29.32], [-9.26, 0.06, 29.73], [-10.23, 6.5, 30.56], [-0.26, 2.27, 29.12], [-6.74, 8.1, 31.27], [-10.54, 2.62, 31.31], [-2.73, 1.11, 43.74], [-2.07, 3.46, 42.42], [-4.05, 4.88, 40.96], [-2.07, 3.47, 39.58], [-2.73, 1.11, 38.15], [-2.06, 3.44, 36.7], [-2.74, 1.15, 35.27], [-2.2, 3.5, 33.84], [-2.54, 1.02, 32.51], [-0.1, 2.05, 43.74], [-11.31, 4.41, 42.42], [-1.41, 5.82, 40.96], [-11.31, 4.41, 39.58], [-0.09, 2.05, 38.15], [-11.31, 4.38, 36.74], [-0.11, 2.04, 35.23], [-11.33, 4.43, 33.93], [-11.83, 2.06, 32.42], [-1.41, 5.82, 43.74], [-0.76, 8.18, 42.42], [-2.73, 1.11, 40.96], [-0.75, 8.18, 39.58], [-1.41, 5.82, 38.15], [-0.76, 8.2, 36.7], [-1.39, 5.8, 35.35], [-0.6, 8.08, 33.88], [-1.39, 5.8, 32.54], [-9.33, 2.99, 43.74], [-8.67, 5.35, 42.42], [-10.65, 6.76, 40.96], [-8.67, 5.35, 39.58], [-9.33, 3.0, 38.15], [-8.66, 5.33, 36.74], [-9.36, 2.97, 35.3], [-8.68, 5.37, 33.88], [-9.26, 3.01, 32.5], [-10.65, 6.76, 43.74], [-9.99, 0.64, 42.42], [-0.09, 2.05, 40.96], [-9.99, 0.64, 39.58], [-10.64, 6.76, 38.15], [-10.0, 0.66, 36.72], [-10.59, 6.76, 35.36], [-9.91, 0.53, 33.84], [-10.53, 6.6, 32.27], [-6.69, 3.93, 43.74], [-6.03, 6.29, 42.42], [-8.01, 7.71, 40.96], [-6.03, 6.29, 39.58], [-6.69, 3.94, 38.15], [-6.0, 6.32, 36.77], [-6.7, 3.92, 35.32], [-6.01, 6.28, 34.06], [-6.72, 3.98, 32.54], [-8.01, 7.7, 43.74], [-7.35, 1.58, 42.42], [-9.33, 2.99, 40.96], [-7.35, 1.58, 39.58], [-8.01, 7.71, 38.15], [-7.35, 1.59, 36.74], [-7.98, 7.73, 35.4], [-7.34, 1.63, 33.94], [-7.84, 7.71, 32.61], [-4.05, 4.88, 43.74], [-3.39, 7.23, 42.42], [-5.37, 0.17, 40.96], [-3.39, 7.23, 39.58], [-4.05, 4.88, 38.15], [-3.38, 7.25, 36.75], [-4.09, 4.83, 35.32], [-3.3, 7.22, 34.03], [-4.18, 5.21, 32.33], [-5.37, 0.17, 43.74], [-4.71, 2.52, 42.42], [-6.69, 3.94, 40.96], [-4.71, 2.52, 39.58], [-5.37, 0.17, 38.15], [-4.71, 2.52, 36.72], [-5.34, 0.24, 35.27], [-4.74, 2.33, 33.36], [-5.1, 7.84, 31.91]], "largest_force_eV_per_A": 0.017}, "notes_on_the_results": {"warnings": ["SrBiO₃'s bare levels, and so the dipole, are those of its partly filled plane, and may be far from a real surface's. So may the line-up, where the crystals hardly bond.", "The Fermi level has reached r²SCAN's own conduction band, whose carriers hold it back, so the barriers are less sure. The edges are read just behind the relaxed atoms.", "A negative barrier's size isn't reliable, since the edges were corrected after the charge had settled, and the k-mesh misses the band's extremum. It means that there is little or no barrier, and that the other is about the gap.", "The joined cell has rearranged, moving an atom of O in SrBiO₃ by 2.2 Å, and another search could end elsewhere.", "The crystals have begun to react or mix, and the values include that. These atoms have lost at least half of their shortest bonds to their own crystal, and are bonded to the other: 4 O of SrBiO₃ (from Bi to Al)."]}, "run_times": ["structure search with the learned potential PET-MAD and D3 (241 atoms): 906 s on 16 vCPUs (AMD EPYC).", "r²SCAN+rVV10 potentials and edges of a bulk crystal in our DFT code (20 atoms): 9 s on 16 vCPUs (AMD EPYC).", "HSE06 band edges of a bulk crystal in our DFT code (20 atoms): 9 s on 60 vCPUs (AMD EPYC).", "r²SCAN+rVV10 relaxation of a slab in our DFT code, 5 runs (81 to 241 atoms): 42 to 808 s each on 16 vCPUs (Intel Xeon).", "r²SCAN+rVV10 single point of a slab in our DFT code, 2 runs (241 atoms): 347 to 685 s each on 60 vCPUs (AMD EPYC, Intel Xeon).", "r²SCAN+rVV10 single point of a slab in our DFT code, 3 runs (81 to 160 atoms): 69 to 398 s each on 16 vCPUs (Intel Xeon)."]}